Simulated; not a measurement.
{"reaction": "TaH3Cp2 + HCOOH → TaH2(HCOO)Cp2 + H2", "what": "Protolysis in the gas: the HCOO of HCOOH takes the place of H on Ta, and that leaves with its H.", "abbreviations": {"Cp": "cyclopentadienyl, C5H5", "HCOO": "formate"}, "about": "One reaction of two uncharged molecules in the gas. The first is a precursor for atomic layer or chemical vapour deposition, a fragment of one or the product of its earlier exchanges, and the other a co-reactant, etchant, by-product or radical that it may meet. Such reactions run where doses overlap, and are only analogues of those on a surface. The reaction was listed by rule, so the same pair may react faster in another way, and its molecules may never have been made. Each is taken as a monomer, though some, such as BH3 and many of Al's, dimerise. Formulas show which atoms are joined, and no multiple bonds.", "method": {"program": "PySCF 2.15.1, in Gaussian basis sets with density fitting. Elements beyond Kr have scalar-relativistic core potentials, and lighter ones no relativity.", "search": "The learned potential OrbMol-v2 searched each molecule's shapes, conformers and spins. It sought the path from random guesses with the bonds half made, and by drawing the free molecules together, and followed each saddle down on both sides. Isomers of one complex are taken to interconvert freely.", "structures": "The lowest few forms of each molecule and the lowest path's saddles were relaxed in ωB97X-D3(BJ), in def2-TZVP with def2-SVP on C and H. So were that path's intermediates, and the reactants' complex and the deepest one where the potential binds them by over 34 kJ/mol, in one whole spin. That functional also gave the harmonic vibrations (by finite differences), the dipoles, the Mayer bond orders and the Hirshfeld charges, whose free atoms are spherical, spin-restricted Hartree–Fock ones.", "energies": "Single points on those structures in def2-TZVPD, with no counterpoise correction. ωB97M-V is the main method, and each molecule has the spin that is lowest in it. Open shells are unrestricted, and so is a singlet saddle, pair's complex or molecule with a partly filled d shell, where ωB97X-D3(BJ) finds that lower. Those states were tested for stability only in that functional, from which the others start. The d⁰ molecules of Cr, Ru and Os were tested too, unless a doubt says otherwise, but are taken as open shells only where all four functionals prefer that by 8 kJ/mol or more, since exact exchange favours it. Other singlet molecules are restricted and untested. r²SCAN has no exact exchange, and usually puts barriers too low. Spin–orbit coupling is left out, but for the levels of free O, OH and halogen atoms, which are from separate first-order PBE0 runs in our DFT code.", "thermal_terms": "Ideal gases at 1 bar, of rigid rotors with unscaled harmonic vibrations, each in one conformer. The entropy of modes under about 100 cm⁻¹ is damped by Grimme's formula. All the methods share these terms.", "rates": "Transition-state theory from the free reactants over each saddle, with Eckart's tunnelling. That is in series with their meeting, as hard spheres 5 Å across, and with the products' parting, by detailed balance with such a meeting (or for a single product, with its falling apart at kT/h). They're forward rates, in the limit of high pressure, with any complex in a steady state. An error of 10 kJ/mol changes one eightfold at 300 °C. The shared entropies' error can be tenfold too, and isn't in the spread."}, "known_errors": ["Against measurements on small molecules, ωB97M-V missed three of our five marks. Its reaction enthalpies are off by 7 kJ/mol on average (8%) in 27 cases with no transition metal, which passed, and by 20 (24%) in 14 with one, which missed. Its 16 rates of abstraction are off threefold on average, which passed. Its 12 other rates are off twentyfold, and their changes between like cases by 106%, which missed. The worst are its only two of transition metals: Ti(NMe2)4 with NH3 is ten million times too slow, for no known reason, and Fe(CO)4 with H2, which changes spin, 20,000 times too fast. Its 20 activation energies are off by 7 kJ/mol (42%), which missed. In that order CCSD(T), which lacks that Ti case, is off by 6%, 16%, elevenfold, eightfold and 21%. Four more cases have no calculated rate. Nearly all the rates are of silanes and germanes, and none is of Mo, W, Ru, Rh or Ir, nor of an exchange between centres, a silylation, an addition to an oxo or a transfer of O.", "In 47 random cases with a rate, most of them small, a separate search from other random starts gave one over ten times higher in 1 (2%), by 300,000 times, and over ten times lower in 2.", "DFT refines only the potential's lowest saddle for a stage, unless that fails. "], "molecules": {"TaH3Cp2": {"spin": "singlet", "reacting_bonds": ["Ta–H 1.77 Å, order 0.92"], "charges_e": ["Ta +0.25"], "dipole_D": 2.84, "symmetry_number": 2}, "HCOOH": {"spin": "singlet", "reacting_bonds": ["H–O 0.97 Å, order 0.95"], "dipole_D": 1.52, "symmetry_number": 1}, "TaH2(HCOO)Cp2": {"spin": "singlet", "reacting_bonds": ["Ta–O 2.16 Å, order 0.60; summed over that group's 2 donor atoms, 0.72"], "charges_e": ["Ta +0.40"], "dipole_D": 3.63, "symmetry_number": 1}, "H2": {"spin": "singlet", "reacting_bonds": ["H–H 0.76 Å, order 1.00"], "dipole_D": 0.0, "symmetry_number": 2}}, "reaction_enthalpy_at_298_K_kJ_mol": {"ωB97M-V": -54.1, "PW6B95-D3(BJ)": -57.7, "PBE0-D3(BJ)": -42.6, "r²SCAN-D4": -59.1, "range": "16.5 kJ/mol, 31% of their mean size", "signs": "agree"}, "of_which_zero_point_kJ_mol": -16.6, "reaction_entropy_at_298_K_J_mol_K": -52.8, "ωB97M-V_reaction_free_energy_at_1_bar_kJ_mol": {"100 °C": -34.3, "200 °C": -29.3, "300 °C": -24.7, "400 °C": -20.2}, "paths": [{"whole_spin": "singlet", "tries": 208, "path": "The lowest found. A lower one may exist.", "stages": [{"saddle_between": "the reactants' complex and the products' complex, by descents in DFT", "imaginary_mode_cm-1": "598i", "enthalpy_over_the_free_reactants_at_298_K_kJ_mol": {"ωB97M-V": 92.5, "PW6B95-D3(BJ)": 77.7, "PBE0-D3(BJ)": 88.8, "r²SCAN-D4": 72.4, "range": "20.1 kJ/mol, 24% of their mean size", "signs": "agree"}, "of_which_zero_point_kJ_mol": -3.0, "entropy_at_298_K_J_mol_K": -165.2, "parting": ["Ta–H 1.91 Å, order 0.41", "H–O 1.49 Å, order 0.23"], "forming": ["Ta–O 2.54 Å, order 0.31; summed over that group's 2 donor atoms, 0.36", "H–H 0.87 Å, order 0.52"], "other_bonds_between_the_two": ["Ta–H 2.25 Å, order 0.20"], "charge_on_the_first_reactants_atoms_e": 0.31, "structure_Å": "Ta 0.00 0.00 0.00; C -1.85 1.21 1.09; H -2.73 1.46 0.51; C -1.68 0.06 1.89; H -2.40 -0.75 2.01; C -0.38 0.09 2.44; H 0.08 -0.67 3.08; C 0.23 1.32 2.05; H 1.23 1.65 2.30; C -0.68 2.01 1.22; H -0.49 2.95 0.71; C -1.75 -1.56 -0.50; H -2.78 -1.30 -0.25; C -0.82 -2.23 0.34; H -0.99 -2.57 1.35; C 0.39 -2.39 -0.39; H 1.30 -2.88 -0.04; C 0.18 -1.85 -1.68; H 0.93 -1.82 -2.48; C -1.12 -1.32 -1.75; H -1.57 -0.83 -2.61; H 1.10 0.14 -1.56; H 1.59 -0.49 0.55; H -0.52 1.04 -1.32; O 1.58 1.99 -0.12; C 2.75 1.87 -0.57; H 3.41 2.76 -0.49; O 3.22 0.83 -1.10; H 1.89 0.17 -1.20"}], "lowest_complexes_found": [{"what": "the reactants' complex", "enthalpy_over_the_free_reactants_at_298_K_kJ_mol": {"ωB97M-V": -38.3, "PW6B95-D3(BJ)": -38.5, "PBE0-D3(BJ)": -40.8, "r²SCAN-D4": -40.0, "range": "2.5 kJ/mol, 6% of their mean size", "signs": "agree"}, "entropy_at_298_K_J_mol_K": -153.5, "parting": ["Ta–H 1.77 Å, order 0.81", "H–O 1.00 Å, order 0.86"], "forming": ["Ta–O 3.98 Å, order 0.00; summed over that group's 2 donor atoms, 0.02", "H–H 1.52 Å, order 0.10"], "charge_on_the_first_reactants_atoms_e": 0.06}]}], "rates": {"°C": [100, 200, 300, 400], "log10_rate_constant_cm3_per_molecule_and_s": {"ωB97M-V": [-27.9, -25.1, -23.2, -21.8], "PW6B95-D3(BJ)": [-25.9, -23.5, -21.8, -20.7], "PBE0-D3(BJ)": [-27.4, -24.7, -22.9, -21.6], "r²SCAN-D4": [-25.1, -22.9, -21.4, -20.3], "range": [2.8, 2.2, 1.8, 1.5]}, "ωB97M-V_log10_chance_per_collision": [-18.5, -15.7, -13.8, -12.5], "ωB97M-V_limited_at_300_°C_by": "a saddle", "ωB97M-V_tunnelling_factor_at_the_highest_saddle": [1.3, 1.2, 1.1, 1.1]}, "run_times": ["search over shapes, conformers and spins, with the learned potential OrbMol-v2, 3 runs (2 to 24 atoms): 12 to 188 s each on 4 vCPUs (AMD EPYC, Intel Xeon).", "ωB97X-D3(BJ) relaxations and vibrations, and single points in four functionals, in PySCF (24 atoms): 2,384 s on 8 vCPUs (AMD EPYC).", "ωB97X-D3(BJ) relaxations and vibrations, and single points in four functionals, in PySCF, 2 runs (2 to 5 atoms): 8 to 63 s each on 4 vCPUs (AMD EPYC).", "search over shapes, conformers and spins, with the learned potential OrbMol-v2 (27 atoms): 258 s on 16 vCPUs (AMD EPYC).", "ωB97X-D3(BJ) relaxations and vibrations, and single points in four functionals, in PySCF (27 atoms): 2,979 s on 16 vCPUs (AMD EPYC).", "search for a reaction's path, with the learned potential OrbMol-v2, 2 runs (29 atoms): 1,690 to 2,002 s each on 16 vCPUs (AMD EPYC).", "ωB97X-D3(BJ) saddle search and vibrations, and single points in four functionals, in PySCF (29 atoms): 7,086 s on 16 vCPUs (AMD EPYC).", "ωB97X-D3(BJ) relaxation of a complex, its vibrations, and single points in four functionals, in PySCF (29 atoms): 4,475 s on 16 vCPUs (Intel Xeon)."]}